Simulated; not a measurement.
{"formula": "Ac6CrSi2S14", "space_group": "P1", "property": "magnetic ground state among collinear orders", "method": {"name": "r²SCAN+rVV10", "program": "dft", "known_error": "On insulators without a U in our tests, it told rightly whether a magnet has a net moment or is an antiferromagnet in 124 of 135, missed measured ordered moments by 0.4 μB on average, and gave an order to 9 of 22 that really have none."}, "notes": ["The moments are spins alone, and a site's is that within a sphere whose radius is about 0.4 of its atom's shortest bond.", "The values with spin–orbit coupling rest on a further run, with no atom moved and the spins started along c. All the others leave it out.", "Without a U, the gap in r²SCAN+rVV10 of a compound with moments on an open d shell can be several times too narrow."], "caution": "Some of these results are doubtful; see the notes after them.", "values": {"magnetic_order": "antiferromagnetic", "kind_of_order_is_decided_in_this_method": true, "net_moment_μB_per_formula_unit": 0.0, "site_moments_μB": {"Cr": [3.42, -3.42]}, "with_spin_orbit": {"sizes_of_spin_moments_μB": {"Cr": 3.42}}, "without_it_on_the_same_k_points": {"sizes_of_spin_moments_μB": {"Cr": 3.42}}, "list_of_orders_from_another_structure_or_filling": [{"order": "the ground state's order (spins opposed in all of the Cr–Cr pairs at 5.85 Å, none at 10.53 Å and none at 10.70 Å)", "energy_meV_per_magnetic_atom": -1.1}, {"order": "spins opposed in all of the Cr–Cr pairs at 5.85 Å, all at 10.53 Å and all at 10.70 Å", "energy_meV_per_magnetic_atom": -1.1}, {"order": "spins opposed in all of the Cr–Cr pairs at 5.85 Å, none at 10.53 Å and all at 10.70 Å", "energy_meV_per_magnetic_atom": -1.0}, {"order": "parallel spins", "energy_meV_per_magnetic_atom": 0}]}, "structure": {"cell": {"a": 5.846, "b": 10.53, "c": 10.697, "alpha": 119.15, "beta": 90.5, "gamma": 90.1}, "sites": [["Cr", "1a", 0, 0, 0], ["Ac", "1a", 0.2567, 0.2395, 0.3655], ["Ac", "1a", 0.263, 0.6448, 0.879], ["Ac", "1a", 0.2658, 0.1183, 0.7669], ["Ac", "1a", 0.7492, 0.3563, 0.1224], ["Ac", "1a", 0.7517, 0.8847, 0.2373], ["Ac", "1a", 0.7565, 0.7595, 0.6368], ["Si", "1a", 0.3327, 0.6699, 0.3327], ["Si", "1a", 0.8433, 0.3315, 0.6703], ["S", "1a", 0.2283, 0.2306, 0.0808], ["S", "1a", 0.2288, 0.9243, 0.1535], ["S", "1a", 0.2481, 0.8277, 0.7424], ["S", "1a", 0.4655, 0.5979, 0.1229], ["S", "1a", 0.4684, 0.5253, 0.4007], ["S", "1a", 0.4678, 0.8829, 0.4699], ["S", "1a", 0.4836, 0.3343, 0.6719], ["S", "1a", 0.7496, 0.1754, 0.2604], ["S", "1a", 0.7697, 0.0737, 0.8465], ["S", "1a", 0.7708, 0.7703, 0.9244], ["S", "1a", 0.9732, 0.1183, 0.5339], ["S", "1a", 0.9737, 0.6665, 0.3303], ["S", "1a", 0.9758, 0.4745, 0.5995], ["S", "1a", 0.9776, 0.4047, 0.8807]], "relaxed_in": "r²SCAN+rVV10", "starting_structure": "a guess, made by putting other elements into another crystal's structure, and relaxing or resizing it with learned potentials"}, "ground_state": {"method": "r²SCAN+rVV10", "program": "dft", "energy_above_hull_meV_per_atom": 0}, "notes_on_the_results": {"notes": ["By their coarse meshes of k-points, the list's energies can be several meV off.", "The runs in the list of orders had another structure, spin state or filling of the orbitals than the ground state, so their energies don't measure the coupling of its spins.", "The crystal's relaxation began in space group P3 with 23 atoms in the primitive cell, and didn't keep that symmetry.", "Spins are opposed in all of the Cr–Cr pairs at 5.85 Å. The spins form alternating (100) layers, 5.8 Å apart.", "This is the lowest state found from 13 collinear starts. The list's distances and energies, per Cr, are from rougher runs with fewer k-points, on one structure close to the final one. With the two compared states relaxed and with the full k-points, this state lies 1.1 meV per Cr below parallel spins. The list leaves out further states, from 0.0 up.", "The starting structure's symmetry leaves electrons in a partly filled degenerate level, so strains that split it were tried too, and led to this state.", "Parallel spins gain 212 meV per Cr on leaving the crystal's symmetry, under which the electrons share a degenerate level's orbitals equally. That comes from filling some of those orbitals rather than others, together with the distortion, and mostly from the filling if the atoms hardly move. The comparison of the orders allows for it."]}}